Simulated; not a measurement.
{"formula": "ZnSnTeO6", "space_group": "P321", "property": "elastic stiffness", "method": {"name": "r²SCAN, from the stresses under strains of about 1% with the atoms relaxed, at 0 K", "program": "dft", "known_error": "In our tests of r²SCAN on semiconductors and insulators without moments, the bulk modulus was typically 6% from the measured one (167 crystals), and the shear modulus 4%, mostly too high (57)."}, "notes": ["The constants are the independent ones, in Voigt's notation, with x along a and y in the plane of a and b.", "The first three moduli are a polycrystal's, as Hill's means of Reuss's and Voigt's bounds, and they give the sound speeds and the Debye temperature. The hydrostatic bulk modulus is a single crystal's, in the limit of zero pressure. The minimum conductivity is Cahill's estimate of what vibrations alone would carry in the same solid fully disordered, at high temperature, and isn't the crystal's.", "An elastically stable crystal can still have unstable vibrations.", "The values leave out spin–orbit coupling.", "The remaining notes are on the crystal's structure and ground state.", "The gap of an oxide of Zn, Cd, In or tetravalent Sn in r²SCAN is often half the real one."], "structure": {"cell": {"a": 8.767, "c": 4.685}, "sites": [["Zn", "3e", 0.3701, 0, 0], ["Sn", "3f", 0.6986, 0, 0.5], ["Te", "1a", 0, 0, 0], ["Te", "2d", "1/3", "2/3", 0.4872], ["O", "6g", 0.0935, 0.2097, 0.2259], ["O", "6g", 0.1225, 0.5852, 0.2623], ["O", "6g", 0.2217, 0.4543, 0.7167]], "relaxed_in": "r²SCAN", "starting_structure": "a guess, made by putting other elements into another crystal's structure, and relaxing or resizing it with learned potentials"}, "values": {"bulk_modulus_GPa": 160, "shear_modulus_GPa": 65.3, "young_modulus_GPa": 172, "poisson_ratio": 0.32, "elastically_stable": true, "elastic_constants_GPa": {"C11": 282, "C12": 129, "C13": 111, "C33": 200, "C44": 61.0, "C14": 15.6}, "density_g_per_cm3": 6.51, "hydrostatic_bulk_modulus_GPa": 157, "bulk_modulus_bounds_GPa": [157, 163], "shear_modulus_bounds_GPa": [63.3, 67.3], "universal_anisotropy_index": 0.36, "bulk_over_shear_modulus": 2.45, "young_moduli_along_x_y_z_GPa": [193, 193, 140], "linear_compressibilities_along_x_y_z_per_TPa": [1.55, 1.55, 3.29], "longitudinal_sound_speed_km_per_s": 6.16, "transverse_sound_speed_km_per_s": 3.17, "mean_sound_speed_km_per_s": 3.55, "debye_temperature_K": 467, "minimum_lattice_thermal_conductivity_W_per_m_K": 1.4}, "ground_state": {"method": "r²SCAN", "program": "dft", "energy_above_hull_meV_per_atom": 0, "magnetic_order": "none"}, "run_times": {"this_property": ["r²SCAN relaxation in a fixed cell for the elastic constants, 5 runs (27 atoms, 72 k-points): from 9 s (1 step) to 38 s (5 steps) on 16 vCPUs (AMD EPYC), summing to 2.4 min."]}}